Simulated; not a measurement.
{"material": "amorphous La₅₁Al₃₇Si₁₂ oxide", "family": "silicate, aluminate and oxynitride glasses", "design": {"Al": 37, "Mg": 0, "Sr": 0, "La": 51, "Y": 0, "Sc": 0, "Ta": 0, "Ti": 0, "nitrogen": 0}, "nominal_atomic_percent": {"La": 19.92, "Al": 14.45, "Si": 4.69, "O": 60.94}, "method": "One small cell of this glass, which a learned potential quenched from the melt. r²SCAN in the DFT code relaxed the atoms without spin, in a cell whose volume the potential had set, and HSE06 was run on the result. A gap lies between a cell's highest filled and lowest empty levels at Γ, so tail and defect states count. The formation energy is from the elements' crystals and O₂ and N₂ molecules, with no correction. The quench is many orders of magnitude faster than any real melt's, and the glass has no hydrogen or pores, so a deposited film may be denser or lighter. This composition may crystallise or unmix when it is really melted.", "check_against_measurements": "None of these values has been checked against measurements.", "atoms_in_the_cell": {"Al": 12, "La": 16, "O": 50, "Si": 4}, "shows_crystalline_order": false, "formation_energy_ev_per_atom": -3.405, "r2scan_gap_ev": 4.047, "hse06_gap_ev": 5.079, "relaxation": {"converged": true, "steps": 8, "energy_change_ev": -0.141, "largest_force_left_ev_per_angstrom": 0.039}, "structure_from_the_learned_potential": {"cubic_cell_side_angstrom": 10.648, "positions_angstrom": {"Al": [[6.318, 6.091, 5.468], [6.579, 8.847, 4.271], [9.725, 10.218, 5.348], [0.603, 5.203, 5.265], [0.381, 0.813, 7.629], [9.145, 3.338, 1.091], [2.944, 0.547, 2.633], [3.767, 7.288, 4.607], [2.69, 9.934, 5.338], [9.07, 7.381, 4.227], [2.238, 5.349, 2.591], [7.452, 4.899, 8.101]], "La": [[9.567, 6.591, 0.142], [8.048, 2.664, 5.796], [4.363, 3.55, 4.368], [1.006, 9.974, 10.272], [3.48, 1.948, 7.977], [5.165, 4.439, 0.348], [0.157, 3.85, 8.184], [3.991, 5.622, 7.684], [7.511, 8.427, 7.726], [1.098, 8.52, 2.921], [0.742, 7.882, 7.07], [7.676, 1.177, 9.25], [0.638, 2.191, 4.309], [5.02, 8.507, 1.503], [1.557, 2.802, 0.578], [8.772, 10.537, 2.068]], "O": [[10.616, 6.746, 4.727], [9.19, 0.942, 4.228], [4.414, 0.521, 1.705], [2.558, 8.405, 0.779], [1.389, 0.458, 1.783], [10.456, 2.996, 2.211], [4.505, 5.838, 5.238], [7.152, 4.812, 6.354], [3.615, 6.321, 10.218], [6.594, 5.064, 3.805], [3.984, 0.255, 6.06], [5.461, 10.038, 10.277], [9.383, 8.764, 6.401], [8.483, 9.681, 9.418], [0.924, 10.244, 5.218], [5.919, 1.771, 4.867], [1.345, 2.075, 6.871], [8.502, 6.255, 8.665], [1.348, 6.075, 1.192], [2.422, 3.687, 9.28], [0.224, 1.493, 9.297], [3.007, 9.755, 3.603], [2.806, 6.858, 3.225], [4.052, 3.59, 6.629], [6.072, 1.166, 7.398], [7.773, 4.411, 1.449], [9.504, 9.05, 3.863], [6.223, 6.413, 1.495], [7.466, 7.425, 4.944], [1.669, 4.535, 4.043], [5.901, 4.79, 8.934], [6.917, 9.455, 2.669], [10.093, 3.915, 5.598], [3.334, 4.182, 1.876], [8.386, 1.806, 0.722], [5.357, 2.073, 10.269], [1.328, 5.569, 6.846], [8.364, 3.332, 8.15], [1.077, 7.28, 9.541], [9.472, 0.771, 6.793], [8.656, 6.518, 2.695], [2.809, 8.206, 5.79], [1.308, 9.989, 7.947], [5.1, 8.083, 3.887], [10.119, 4.223, 10.517], [5.854, 7.01, 7.049], [2.849, 1.892, 3.698], [6.5, 9.916, 5.644], [10.247, 8.713, 1.107], [3.075, 0.798, 10.15]], "Si": [[2.21, 6.961, 0.05], [7.296, 5.625, 2.456], [5.598, 0.595, 5.952], [4.617, 0.693, 0.089]]}}, "structure_relaxed_by_dft": {"cubic_cell_side_angstrom": 10.648, "positions_angstrom": {"Al": [[6.297, 6.089, 5.475], [6.615, 8.827, 4.292], [9.732, 10.22, 5.331], [0.641, 5.22, 5.254], [0.35, 0.832, 7.652], [9.152, 3.354, 1.094], [2.924, 0.561, 2.661], [3.768, 7.243, 4.613], [2.719, 9.915, 5.269], [9.085, 7.382, 4.235], [2.278, 5.349, 2.564], [7.46, 4.897, 8.087]], "La": [[9.545, 6.602, 0.146], [8.041, 2.669, 5.805], [4.354, 3.508, 4.39], [0.969, 9.992, 10.288], [3.472, 1.861, 7.985], [5.186, 4.447, 0.341], [0.195, 3.878, 8.143], [3.971, 5.568, 7.679], [7.515, 8.429, 7.714], [1.077, 8.519, 2.918], [0.764, 7.913, 7.064], [7.721, 1.189, 9.255], [0.618, 2.203, 4.301], [4.933, 8.54, 1.598], [1.553, 2.818, 0.536], [8.738, 10.554, 2.073]], "O": [[0.002, 6.763, 4.712], [9.198, 0.945, 4.205], [4.385, 0.629, 1.736], [2.531, 8.413, 0.747], [1.353, 0.45, 1.84], [10.469, 3.018, 2.203], [4.471, 5.78, 5.246], [7.131, 4.795, 6.346], [3.569, 6.295, 10.201], [6.581, 5.09, 3.792], [4.014, 0.188, 6.04], [5.438, 10.042, 10.387], [9.431, 8.775, 6.415], [8.468, 9.693, 9.424], [0.952, 10.232, 5.148], [5.93, 1.749, 4.876], [1.324, 2.084, 6.892], [8.494, 6.271, 8.653], [1.339, 6.082, 1.199], [2.434, 3.668, 9.213], [0.153, 1.494, 9.316], [3.06, 9.708, 3.533], [2.897, 6.867, 3.15], [4.051, 3.536, 6.623], [6.074, 1.11, 7.408], [7.776, 4.447, 1.443], [9.492, 9.051, 3.866], [6.221, 6.453, 1.494], [7.499, 7.409, 4.983], [1.717, 4.56, 4.036], [5.919, 4.799, 8.943], [6.891, 9.431, 2.683], [10.125, 3.939, 5.601], [3.321, 4.142, 1.836], [8.394, 1.819, 0.727], [5.333, 2.086, 10.264], [1.379, 5.592, 6.825], [8.384, 3.34, 8.126], [1.04, 7.269, 9.543], [9.476, 0.786, 6.768], [8.66, 6.534, 2.698], [2.783, 8.187, 5.741], [1.296, 10.022, 7.962], [5.132, 8.053, 3.983], [10.115, 4.242, 10.502], [5.823, 6.994, 7.04], [2.836, 1.849, 3.802], [6.569, 9.92, 5.645], [10.219, 8.716, 1.128], [3.06, 0.808, 10.16]], "Si": [[2.188, 6.964, 0.045], [7.29, 5.659, 2.452], [5.62, 0.566, 5.951], [4.597, 0.722, 0.122]]}}, "run_times": ["a learned potential's quench at 7 K/ps in LAMMPS, 4 melts to a run, 4 runs (399 to 402 atoms): 2,595 to 2,689 s each on 4 vCPUs (AMD EPYC).", "a learned potential's quench of 6 small cells in LAMMPS (82 atoms): 190 s on 4 vCPUs (AMD EPYC).", "r²SCAN relaxation, 6 runs (79 to 82 atoms): 31 to 164 s each on 16 vCPUs (AMD EPYC, Intel Xeon).", "r²SCAN single point, 6 runs (79 to 82 atoms): 7 to 15 s each on 16 vCPUs (AMD EPYC, Intel Xeon).", "HSE06 single point, 6 runs (79 to 82 atoms): 15 to 60 s each on 16 vCPUs (AMD EPYC, Intel Xeon)."]}